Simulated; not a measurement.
{"material": "P6₃/m Nb₃S₄(10-10) on Cmc2₁ Si₂N₂O(110)", "family": "metals on semiconductors and insulators", "design": {"substrate": "Si2N2O", "film": "Nb3S4", "fit": 1}, "method": "One abrupt interface between two stoichiometric slabs in vacuum, at 0 K, with the film strained to the substrate. Indices are on the axes of each space group's standard setting. Each crystal was relaxed beforehand in r²SCAN+rVV10 in VASP. The learned potential PET-MAD ranked its faces and endings, and with D3 chose the arrangement, and but for magnetic metals and some other magnets set the film's thinning and inner displacements and each slab's far face, which DFT holds as they are. r²SCAN+rVV10 in our DFT code (PAW, 480 eV, dipole correction) relaxed up to 6 Å on each side of the interface, and the same atoms of each slab alone, for up to three pairs of endings. The values are those of the pair with the highest work of separation less the cost of its two cuts, which is the potential's less what the bare slabs gain in DFT. Band edges are those of the unstrained bulk crystals in HSE06, plus any spin–orbit shift from r²SCAN in VASP, lined up by the atoms' potentials in each slab's middle, and followed to the interface along any field there.", "check_against_measurements": {"summary": "The barriers were compared with published measurements on 249 pairs, whatever face was measured and with a pair's two barriers related by its measured gap, and were 0.45 eV off for electrons and 0.53 for holes (root mean square), with the largest misses on wide gaps. Their differences between two substrates under one metal beat predicting none, though for electrons only narrowly without the gaps of over 5 eV, but those between two metals on one substrate didn't: they were 0.44 eV off against 0.38, though 70% of those measured at 0.2 eV or more had the right sign. The works were compared with those of 62 pairs, mostly from liquid drops on ceramics or glass and then raised by 28% (the median by which the solid metals' calculated surface energies exceed their liquids' measured surface tensions), and were 0.76 J/m² too high on average, most of all on nitrides, SiC and diamond, and their differences were worse than predicting none (1.04 against 0.54 J/m²). The dipole is unchecked. Where two metals' barriers were calculated to differ by 0.65 eV or more, the measured difference was typically a third of that, so a ranking of metals is the calculation's, and may not hold in real contacts. The 25 electron barriers that were calculated at 0.6 eV or less, with 1.5 eV or more for holes, were 0.5 eV too low on average. About a fifth of the library was added after this comparison: most of its magnets, ordered alloys and semimetals, every crystal of over 24 atoms, and those with Pr, Nd or a noble gas. Eleven electron barriers with those metals, seven of them Cr's, were then 0.77 eV off, or 0.43 without Cr on BN, which was 2.2 eV too low. Three more were stopped unfinished.", "properties": {"electron barrier": {"bar": "missed, with an error in a change of substrate of 0.63 eV, against a bar of 0.40 and 1.31 for predicting no change", "least_change_taken_as_resolved": "0.65 eV"}, "hole barrier": {"bar": "missed, with an error in a change of substrate of 0.80 eV, against a bar of 0.40 and 1.71 for predicting no change", "least_change_taken_as_resolved": "0.8 eV"}}, "failed": {"a barrier's change between two metals on one substrate": "an error of 0.44 eV, against a bar of 0.40 and 0.38 for predicting no change", "work of separation": "an error in a change of 1.04 J/m², against a bar of 0.45 and 0.54 for predicting no change"}}, "known_limit": "Against measurements of liquid metals on crystals with a gap, this method's works of separation did worse than predicting no change. They are those of ideal, clean faces, and can be many times the measured ones, above all on diamond, SiC and nitrides.", "warnings": ["Nothing tests how far the two crystals would react in time, or whether this interface could be grown. Other faces, endings or oxygen contents can give very different values."], "substrate": {"formula": "Si2N2O", "space_group": "Cmc2_1", "lattice_lengths_A": [8.874, 5.489, 4.849], "face": "(110)", "cells_in_the_ending": 1, "outer_planes_before_relaxing": "SiN, O at 0.6 Å, N at 1.2 Å, Si₂ at 1.6 Å", "on_the_relaxed_bare_face": "each element's outermost atom lies at a depth of 0.0 Å for N, 0.4 Å for Si and 0.5 Å for O", "hse06_gap_eV": 6.65, "r2scan_rvv10_gap_without_spin_orbit_coupling_eV": 5.54, "spin_orbit_coupling_included": false, "bare_ionisation_energy_eV": 7.83, "bare_electron_affinity_eV": 1.18}, "film": {"formula": "Nb3S4", "space_group": "P6_3/m", "lattice_lengths_A": [9.586, 9.586, 3.385], "face": "(10-10)", "cells_in_the_ending": 1, "outer_planes_before_relaxing": "Nb, S at 0.5 Å, S at 1.4 Å, Nb at 1.9 Å", "on_the_relaxed_bare_face": "each element's outermost atom lies at a depth of 0.0 Å for Nb and 0.3 Å for S", "note": "The lattice lengths are the unstrained crystal's, and the bare levels the strained film's.", "bare_work_function_eV": 3.68}, "fit": "3 cells of Nb₃S₄(10-10) on 4 of Si₂N₂O(110), with [1-210] along [001], in 101.2 Å² and 244 atoms; the film is strained by +2.8% and +1.2% in the plane and −1.5% along its normal", "values": {"electron_barrier_eV": 4.02, "hole_barrier_eV": 2.63, "work_of_separation_J_per_m2": 1.47, "shortest_distance_across_A": 2.03, "interface_dipole_eV": -1.52}, "standard_errors": {}, "definitions": {"electron_barrier_eV": "The substrate's conduction edge less the Fermi level.", "hole_barrier_eV": "The Fermi level less the substrate's valence edge.", "work_of_separation_J_per_m2": "The energy to part the interface into two relaxed slabs, with the film still strained.", "shortest_distance_across_A": "The shortest distance between an atom of the substrate and one of the film.", "interface_dipole_eV": "How far joining raises the film's levels against the substrate's, from where a common vacuum level puts them."}, "search": ["the learned potential PET-MAD, with D3's dispersion, relaxed 64 placings of 2 pairs of endings, and has a work of separation of 1.60 J/m² for this one", "Si₂N₂O ends, before relaxing and in one cell of its face, in SiN, O at 0.6 Å, N at 1.2 Å, Si₂ at 1.6 Å", "Nb₃S₄ ends, before relaxing and in one cell of its face, in Nb, S at 0.5 Å, S at 1.4 Å, Nb at 1.9 Å"], "other_endings": ["in the same DFT with Nb₃S₄ ending in S, S₂ at 0.4 Å, Nb at 0.7 Å, Nb₂ at 1.8 Å, which ranks 0.73 J/m² behind: electron barrier 4.13 eV, hole barrier 2.52 eV, dipole −0.32 eV and work of separation 0.73 J/m², with a bare work function of 4.99 eV for Nb₃S₄ and S–N nearest across (its joined cell's furthest atom, of Nb, moved 0.44 Å)"], "bonding": "shortest distance across 2.03 Å (Nb–N, the film's atom first); contacts within 1.17 times their covalent radii and 0.7 Å of both atoms' shortest: Nb–N 3.0 per nm² at 2.03–2.24 Å, S–Si 2.0 per nm² at 2.18–2.29 Å, Nb–O 1.0 per nm² at 2.55 Å, Nb–Si 1.0 per nm² at 2.68 Å", "structure": {"cell_A": [[9.698, 0.0, 0.0], [0.0, 10.435, 0.0], [0.0, 0.0, 48.0]], "symbols": "N Si O N Si Si N O Si N N Si O N Si Si N O Si N N Si O N Si Si N O Si N N Si O N Si Si N O Si N N Si O N Si Si N O Si N N Si O N Si Si N O Si N N Si O N Si Si N O Si N N Si O N Si Si N O Si N N Si O N Si Si N O Si N N Si O N Si Si N O Si N N Si O N Si Si N O Si N N Si O N Si Si N O Si N N Si O N Si Si N O Si N N Si O N Si Si N O Si N N Si O N Si Si N O Si N N Si O N Si Si N O Si N S S S Nb Nb Nb Nb S S S Nb S S Nb S S S Nb Nb Nb Nb S S S Nb S S Nb S S S Nb Nb Nb Nb S S S Nb S S Nb S S S Nb Nb Nb Nb S S S Nb S S Nb S S S Nb Nb Nb Nb S S S Nb S S Nb S S S Nb Nb Nb Nb S S S Nb S S Nb", "substrate_atoms": 160, "positions_from_the_learned_potential_A": [[0.73, 2.26, 7.3], [2.23, 2.62, 7.71], [2.81, 4.1, 7.83], [3.18, 1.46, 8.46], [4.88, 1.68, 8.7], [2.43, 5.22, 8.98], [0.75, 0.19, 9.27], [0.22, 2.77, 9.93], [4.85, 4.31, 10.38], [3.17, 4.71, 10.44], [0.75, 4.51, 11.92], [2.42, 4.88, 11.99], [2.68, 1.17, 12.52], [3.17, 3.77, 13.08], [4.85, 4.01, 13.39], [2.42, 2.33, 13.63], [0.75, 2.56, 13.95], [0.25, 5.16, 14.51], [4.85, 1.45, 15.04], [3.17, 1.84, 15.11], [0.75, 1.61, 16.58], [2.42, 1.99, 16.65], [2.68, 3.5, 17.18], [3.17, 0.89, 17.75], [4.85, 1.12, 18.06], [2.42, 4.66, 18.3], [0.75, 4.89, 18.61], [0.25, 2.27, 19.18], [4.84, 3.79, 19.71], [3.18, 4.19, 19.78], [0.77, 3.91, 21.19], [2.42, 4.39, 21.32], [2.61, 0.72, 21.83], [3.17, 3.35, 22.47], [4.85, 3.51, 22.74], [2.49, 1.82, 23.08], [0.76, 2.06, 23.31], [0.34, 4.69, 23.61], [4.83, 1.03, 24.45], [3.22, 1.33, 24.47], [0.73, 7.48, 7.3], [2.23, 7.84, 7.71], [2.81, 9.32, 7.83], [3.18, 6.68, 8.46], [4.88, 6.9, 8.7], [2.43, 0.01, 8.98], [0.75, 5.41, 9.27], [0.22, 7.99, 9.93], [4.85, 9.53, 10.38], [3.17, 9.93, 10.44], [0.75, 9.72, 11.92], [2.42, 10.1, 11.99], [2.68, 6.39, 12.52], [3.17, 8.99, 13.08], [4.85, 9.22, 13.39], [2.42, 7.55, 13.63], [0.75, 7.78, 13.95], [0.25, 10.38, 14.51], [4.85, 6.67, 15.04], [3.17, 7.06, 15.11], [0.75, 6.82, 16.58], [2.42, 7.21, 16.65], [2.68, 8.72, 17.18], [3.17, 6.1, 17.75], [4.85, 6.34, 18.06], [2.42, 9.88, 18.3], [0.75, 10.11, 18.61], [0.25, 7.49, 19.18], [4.84, 9.0, 19.72], [3.17, 9.41, 19.79], [0.75, 9.16, 21.27], [2.43, 9.62, 21.35], [2.55, 5.95, 21.77], [3.17, 8.51, 22.47], [4.83, 8.79, 22.78], [2.43, 7.01, 23.03], [0.74, 7.28, 23.38], [0.39, 9.89, 23.86], [4.73, 6.16, 24.24], [3.16, 6.4, 24.4], [5.58, 2.26, 7.3], [7.08, 2.62, 7.71], [7.66, 4.1, 7.83], [8.03, 1.46, 8.46], [0.03, 1.68, 8.7], [7.28, 5.22, 8.98], [5.59, 0.19, 9.27], [5.07, 2.77, 9.93], [9.69, 4.31, 10.38], [8.02, 4.71, 10.44], [5.6, 4.51, 11.92], [7.27, 4.88, 11.99], [7.53, 1.17, 12.52], [8.02, 3.77, 13.08], [9.7, 4.01, 13.39], [7.27, 2.33, 13.63], [5.6, 2.56, 13.95], [5.1, 5.16, 14.51], [9.7, 1.45, 15.04], [8.02, 1.84, 15.11], [5.6, 1.61, 16.58], [7.27, 1.99, 16.65], [7.53, 3.5, 17.18], [8.02, 0.89, 17.75], [9.7, 1.12, 18.06], [7.27, 4.66, 18.3], [5.6, 4.89, 18.61], [5.1, 2.27, 19.18], [0.0, 3.78, 19.69], [8.03, 4.17, 19.76], [5.58, 4.02, 21.25], [7.26, 4.39, 21.27], [7.41, 0.75, 21.55], [8.01, 3.31, 22.39], [0.02, 3.44, 22.64], [7.21, 1.81, 22.76], [5.59, 2.08, 23.2], [5.36, 4.67, 23.95], [9.62, 0.94, 24.26], [7.95, 1.12, 24.1], [5.58, 7.48, 7.3], [7.08, 7.84, 7.71], [7.66, 9.32, 7.83], [8.03, 6.68, 8.46], [0.03, 6.9, 8.7], [7.28, 0.01, 8.98], [5.59, 5.41, 9.27], [5.07, 7.99, 9.93], [9.69, 9.53, 10.38], [8.02, 9.93, 10.44], [5.6, 9.72, 11.92], [7.27, 10.1, 11.99], [7.53, 6.39, 12.52], [8.02, 8.99, 13.08], [9.7, 9.22, 13.39], [7.27, 7.55, 13.63], [5.6, 7.78, 13.95], [5.1, 10.38, 14.51], [9.7, 6.67, 15.04], [8.02, 7.06, 15.11], [5.6, 6.82, 16.58], [7.27, 7.21, 16.65], [7.53, 8.72, 17.18], [8.02, 6.1, 17.75], [9.7, 6.34, 18.06], [7.27, 9.88, 18.3], [5.6, 10.11, 18.61], [5.1, 7.49, 19.18], [0.01, 9.0, 19.72], [8.02, 9.34, 19.76], [5.6, 9.12, 21.27], [7.26, 9.59, 21.28], [7.42, 5.97, 21.67], [8.03, 8.55, 22.48], [0.03, 8.73, 22.77], [7.27, 7.04, 22.87], [5.67, 7.38, 23.47], [5.21, 9.93, 23.85], [9.63, 6.08, 24.29], [7.96, 6.41, 24.29], [4.57, 1.29, 40.7], [7.59, 3.03, 40.39], [1.39, 3.03, 40.24], [9.38, 1.29, 39.8], [3.91, 3.03, 39.12], [6.25, 1.3, 38.95], [0.73, 3.04, 37.83], [8.64, 1.3, 37.54], [2.68, 1.3, 37.6], [5.59, 3.04, 37.32], [3.45, 3.03, 35.79], [1.02, 3.03, 35.3], [4.54, 1.3, 34.42], [2.11, 1.31, 33.92], [9.6, 1.32, 32.51], [2.8, 3.04, 32.11], [6.51, 3.06, 32.05], [4.76, 1.31, 31.82], [8.93, 3.05, 30.91], [1.52, 1.32, 30.64], [5.66, 3.06, 29.73], [3.93, 1.31, 29.48], [7.64, 1.34, 29.39], [0.84, 3.07, 29.04], [8.39, 3.1, 27.55], [5.96, 3.1, 27.05], [0.02, 1.25, 26.41], [7.07, 1.26, 25.92], [4.57, 8.25, 40.7], [7.59, 9.99, 40.39], [1.39, 9.99, 40.24], [9.38, 8.25, 39.8], [3.91, 9.99, 39.12], [6.25, 8.25, 38.95], [0.73, 9.99, 37.83], [8.64, 8.25, 37.54], [2.68, 8.25, 37.6], [5.59, 9.99, 37.32], [3.45, 9.99, 35.79], [1.02, 9.99, 35.3], [4.54, 8.26, 34.42], [2.11, 8.26, 33.92], [9.6, 8.28, 32.51], [2.8, 10.0, 32.11], [6.51, 10.02, 32.05], [4.76, 8.27, 31.82], [8.92, 10.03, 30.91], [1.51, 8.26, 30.65], [5.67, 9.99, 29.72], [3.91, 8.26, 29.5], [7.6, 8.28, 29.48], [0.83, 9.99, 29.07], [8.34, 9.95, 27.63], [5.95, 9.84, 27.04], [9.41, 8.22, 26.33], [7.12, 8.02, 25.69], [4.57, 4.77, 40.7], [7.59, 6.51, 40.39], [1.39, 6.51, 40.24], [9.38, 4.77, 39.8], [3.91, 6.51, 39.12], [6.25, 4.78, 38.95], [0.73, 6.52, 37.83], [8.64, 4.77, 37.54], [2.68, 4.77, 37.6], [5.59, 6.51, 37.32], [3.45, 6.51, 35.79], [1.02, 6.51, 35.3], [4.54, 4.78, 34.42], [2.11, 4.78, 33.92], [9.6, 4.8, 32.51], [2.8, 6.52, 32.11], [6.51, 6.54, 32.05], [4.76, 4.79, 31.82], [8.91, 6.53, 30.93], [1.51, 4.8, 30.64], [5.66, 6.51, 29.74], [3.91, 4.79, 29.5], [7.61, 4.76, 29.45], [0.79, 6.54, 29.05], [8.23, 6.53, 27.7], [5.82, 6.45, 27.0], [9.55, 5.05, 26.3], [7.15, 4.87, 25.72]], "relaxed_positions_A": [[0.73, 2.26, 7.3], [2.23, 2.62, 7.71], [2.81, 4.1, 7.83], [3.18, 1.46, 8.46], [4.88, 1.68, 8.7], [2.43, 5.22, 8.98], [0.75, 0.19, 9.27], [0.22, 2.77, 9.93], [4.85, 4.31, 10.38], [3.17, 4.71, 10.44], [0.75, 4.51, 11.92], [2.42, 4.88, 11.99], [2.68, 1.17, 12.52], [3.17, 3.77, 13.08], [4.85, 4.01, 13.39], [2.42, 2.33, 13.63], [0.75, 2.56, 13.95], [0.25, 5.16, 14.51], [4.85, 1.45, 15.04], [3.17, 1.84, 15.11], [0.75, 1.61, 16.58], [2.42, 1.99, 16.65], [2.68, 3.5, 17.18], [3.17, 0.89, 17.75], [4.85, 1.12, 18.06], [2.42, 4.66, 18.3], [0.75, 4.89, 18.61], [0.25, 2.27, 19.18], [4.83, 3.79, 19.71], [3.17, 4.18, 19.78], [0.77, 3.89, 21.2], [2.41, 4.39, 21.32], [2.6, 0.74, 21.85], [3.16, 3.36, 22.5], [4.84, 3.49, 22.73], [2.49, 1.81, 23.13], [0.74, 2.06, 23.36], [0.36, 4.69, 23.62], [4.85, 1.02, 24.47], [3.23, 1.33, 24.51], [0.73, 7.48, 7.3], [2.23, 7.84, 7.71], [2.81, 9.32, 7.83], [3.18, 6.68, 8.46], [4.88, 6.9, 8.7], [2.43, 0.01, 8.98], [0.75, 5.41, 9.27], [0.22, 7.99, 9.93], [4.85, 9.53, 10.38], [3.17, 9.93, 10.44], [0.75, 9.72, 11.92], [2.42, 10.1, 11.99], [2.68, 6.39, 12.52], [3.17, 8.99, 13.08], [4.85, 9.22, 13.39], [2.42, 7.55, 13.63], [0.75, 7.78, 13.95], [0.25, 10.38, 14.51], [4.85, 6.67, 15.04], [3.17, 7.06, 15.11], [0.75, 6.82, 16.58], [2.42, 7.21, 16.65], [2.68, 8.72, 17.18], [3.17, 6.1, 17.75], [4.85, 6.34, 18.06], [2.42, 9.88, 18.3], [0.75, 10.11, 18.61], [0.25, 7.49, 19.18], [4.84, 9.0, 19.72], [3.17, 9.42, 19.8], [0.75, 9.18, 21.28], [2.42, 9.64, 21.35], [2.53, 5.96, 21.74], [3.17, 8.52, 22.47], [4.83, 8.8, 22.78], [2.42, 7.03, 23.0], [0.74, 7.3, 23.38], [0.31, 9.89, 23.9], [4.69, 6.13, 24.12], [3.13, 6.38, 24.37], [5.58, 2.26, 7.3], [7.08, 2.62, 7.71], [7.66, 4.1, 7.83], [8.03, 1.46, 8.46], [0.03, 1.68, 8.7], [7.28, 5.22, 8.98], [5.59, 0.19, 9.27], [5.07, 2.77, 9.93], [9.69, 4.31, 10.38], [8.02, 4.71, 10.44], [5.6, 4.51, 11.92], [7.27, 4.88, 11.99], [7.53, 1.17, 12.52], [8.02, 3.77, 13.08], [9.7, 4.01, 13.39], [7.27, 2.33, 13.63], [5.6, 2.56, 13.95], [5.1, 5.16, 14.51], [9.7, 1.45, 15.04], [8.02, 1.84, 15.11], [5.6, 1.61, 16.58], [7.27, 1.99, 16.65], [7.53, 3.5, 17.18], [8.02, 0.89, 17.75], [9.7, 1.12, 18.06], [7.27, 4.66, 18.3], [5.6, 4.89, 18.61], [5.1, 2.27, 19.18], [0.0, 3.78, 19.69], [8.02, 4.16, 19.77], [5.57, 4.03, 21.26], [7.26, 4.38, 21.28], [7.46, 0.73, 21.62], [8.01, 3.31, 22.42], [0.02, 3.44, 22.66], [7.2, 1.81, 22.81], [5.57, 2.06, 23.18], [5.37, 4.66, 23.95], [9.58, 0.96, 24.32], [7.9, 1.18, 24.21], [5.58, 7.48, 7.3], [7.08, 7.84, 7.71], [7.66, 9.32, 7.83], [8.03, 6.68, 8.46], [0.03, 6.9, 8.7], [7.28, 0.01, 8.98], [5.59, 5.41, 9.27], [5.07, 7.99, 9.93], [9.69, 9.53, 10.38], [8.02, 9.93, 10.44], [5.6, 9.72, 11.92], [7.27, 10.1, 11.99], [7.53, 6.39, 12.52], [8.02, 8.99, 13.08], [9.7, 9.22, 13.39], [7.27, 7.55, 13.63], [5.6, 7.78, 13.95], [5.1, 10.38, 14.51], [9.7, 6.67, 15.04], [8.02, 7.06, 15.11], [5.6, 6.82, 16.58], [7.27, 7.21, 16.65], [7.53, 8.72, 17.18], [8.02, 6.1, 17.75], [9.7, 6.34, 18.06], [7.27, 9.88, 18.3], [5.6, 10.11, 18.61], [5.1, 7.49, 19.18], [0.01, 9.0, 19.72], [8.02, 9.35, 19.77], [5.6, 9.13, 21.27], [7.26, 9.59, 21.29], [7.43, 5.96, 21.69], [8.02, 8.55, 22.48], [0.02, 8.75, 22.78], [7.28, 7.04, 22.87], [5.65, 7.35, 23.42], [5.22, 9.91, 23.87], [9.65, 6.08, 24.29], [7.98, 6.42, 24.31], [4.58, 1.27, 40.74], [7.61, 3.01, 40.44], [1.41, 3.01, 40.28], [9.39, 1.27, 39.85], [3.92, 3.01, 39.16], [6.26, 1.27, 38.99], [0.74, 3.01, 37.87], [8.66, 1.27, 37.58], [2.69, 1.27, 37.65], [5.6, 3.01, 37.36], [3.47, 3.0, 35.84], [1.04, 3.01, 35.34], [4.55, 1.28, 34.46], [2.13, 1.28, 33.97], [9.62, 1.3, 32.55], [2.82, 3.01, 32.15], [6.52, 3.04, 32.09], [4.77, 1.29, 31.87], [8.92, 3.04, 30.95], [1.57, 1.29, 30.7], [5.71, 3.03, 29.75], [3.97, 1.28, 29.5], [7.68, 1.33, 29.43], [0.88, 3.05, 29.11], [8.42, 3.14, 27.67], [5.98, 3.11, 27.02], [-0.04, 1.22, 26.49], [7.02, 1.22, 26.04], [4.58, 8.22, 40.74], [7.61, 9.97, 40.44], [1.41, 9.96, 40.28], [9.39, 8.22, 39.85], [3.92, 9.96, 39.16], [6.26, 8.23, 38.99], [0.74, 9.97, 37.87], [8.66, 8.23, 37.58], [2.69, 8.23, 37.65], [5.6, 9.97, 37.36], [3.47, 9.96, 35.84], [1.04, 9.97, 35.34], [4.55, 8.23, 34.46], [2.13, 8.24, 33.97], [9.62, 8.25, 32.55], [2.82, 9.97, 32.15], [6.52, 9.99, 32.09], [4.77, 8.24, 31.87], [8.9, 9.98, 30.96], [1.57, 8.24, 30.73], [5.73, 9.98, 29.73], [3.97, 8.24, 29.52], [7.61, 8.21, 29.53], [0.88, 9.96, 29.14], [8.37, 9.88, 27.81], [5.98, 9.74, 27.01], [9.44, 8.2, 26.4], [7.14, 7.89, 25.77], [4.58, 4.75, 40.74], [7.61, 6.49, 40.44], [1.41, 6.48, 40.28], [9.39, 4.74, 39.85], [3.92, 6.49, 39.16], [6.26, 4.75, 38.99], [0.74, 6.49, 37.87], [8.66, 4.75, 37.58], [2.69, 4.75, 37.65], [5.6, 6.49, 37.36], [3.47, 6.48, 35.84], [1.04, 6.49, 35.34], [4.55, 4.75, 34.46], [2.13, 4.76, 33.97], [9.62, 4.78, 32.55], [2.82, 6.49, 32.15], [6.52, 6.52, 32.09], [4.77, 4.76, 31.87], [8.9, 6.51, 30.99], [1.56, 4.76, 30.72], [5.69, 6.47, 29.78], [3.94, 4.75, 29.52], [7.63, 4.75, 29.5], [0.84, 6.51, 29.14], [8.28, 6.5, 27.76], [5.83, 6.38, 27.1], [9.57, 5.03, 26.32], [7.17, 4.91, 25.74]], "largest_force_eV_per_A": 0.055}, "run_times": ["structure search with the learned potential PET-MAD and D3 (244 atoms): 1,010 s on 16 vCPUs (AMD EPYC).", "r²SCAN+rVV10 potentials and edges of a bulk crystal in our DFT code (10 atoms): 12 s on 16 vCPUs (AMD EPYC).", "HSE06 band edges of a bulk crystal in our DFT code (10 atoms): 7 s on 16 vCPUs (AMD EPYC).", "r²SCAN+rVV10 relaxation of a slab in our DFT code, 5 runs (84 to 244 atoms): 50 to 725 s each on 16 vCPUs (AMD EPYC).", "r²SCAN+rVV10 single point of a slab in our DFT code, 2 runs (244 atoms): 260 to 539 s each on 60 vCPUs (AMD EPYC).", "r²SCAN+rVV10 single point of a slab in our DFT code, 3 runs (84 to 160 atoms): 48 to 83 s each on 16 vCPUs (AMD EPYC, Intel Xeon)."]}